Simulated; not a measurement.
{"formula": "HfRuI6", "space_group": "P-31m", "property": "effective masses", "method": {"name": "r²SCAN+rVV10 without spin–orbit coupling or phonons, as the bare bands' conductivity masses, averaged over each edge's carriers at 300 K", "program": "The DFT code and BoltzTraP2 26.3.1"}, "notes": ["A carrier's mass is the harmonic mean over directions.", "The distance to the next band is the least at one k-point, among the states within 0.1 eV of the edge.", "Spin–orbit coupling on its heavy atoms can change the masses markedly.", "The remaining notes are on the crystal's structure and ground state.", "The gap of a halide in r²SCAN+rVV10 is typically 25 to 35% too narrow, by our tests."], "caution": "Some of these results are doubtful; see the notes after them.", "values": {"electron_mass_mₑ": 1.4, "electron_masses_by_direction_mₑ": {"in the ab plane": 2.0, "along c": 0.83}, "electron_density_of_states_mass_mₑ": 2.8, "effective_density_of_conduction_states_at_300_K_per_cm3": 1.2e+20, "conduction_bottom_at": "M", "distance_to_the_next_conduction_band_eV": 0.1, "hole_mass_mₑ": 7.3, "hole_masses_by_direction_mₑ": {"in the ab plane": 7.6, "along c": 6.7}, "hole_density_of_states_mass_mₑ": 20, "effective_density_of_valence_states_at_300_K_per_cm3": 2.3e+21, "valence_top_at": "M", "distance_to_the_next_valence_band_eV": 0.0}, "structure": {"cell": {"a": 7.142, "c": 6.456}, "sites": [["Hf", "1a", 0, 0, 0], ["Ru", "1b", 0, 0, 0.5], ["I", "6k", 0.3163, 0, 0.2629]], "relaxed_in": "r²SCAN+rVV10", "starting_structure": "a guess, made by putting other elements into another crystal's structure, and relaxing or resizing it with learned potentials"}, "ground_state": {"method": "r²SCAN+rVV10", "program": "dft", "energy_above_hull_meV_per_atom": 0, "magnetic_order": "none"}, "notes_on_the_results": {"notes": ["HSE06 puts the valence top at L, so the holes' masses may differ from these.", "With spin–orbit coupling the valence top is at L, so the holes' masses may differ from these."], "on_the_method": {"known_error": "We have no test on bands as narrow as its holes', whose masses depend strongly on the functional, and whose real carriers often hop as small polarons."}}, "run_times": {"this_property": ["r²SCAN+rVV10 single point with band energies, 2 runs (8 atoms, 4×4×4 k-mesh): 12 s (bands at 1 k-point) and 20 s (bands at 37 k-points) on 4 vCPUs (Intel Xeon).", "r²SCAN+rVV10 single point with band energies, 4 runs (8 atoms, 4×4×4 k-mesh): from 9 s (bands at 253 k-points) to 20 s (bands at 320 k-points) on 16 vCPUs (Intel Xeon), summing to 58 s.", "BoltzTraP2, band interpolation and Boltzmann transport (8 atoms, 5 bands, 469 irreducible k-points): 6 s on 4 vCPUs (AMD EPYC).", "Together these used 18 vCPU-minutes."]}}